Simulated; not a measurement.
{"property": "energy of slip along a plane", "host": "Ir", "host_structure": "fcc", "slip": "slip by 1/6[1 1 -2] on (1 1 1)", "condition": "−3% of normal strain", "series": ["The slip by 1/6[1 1 -2] on (1 1 1) in fcc Ir, by normal strain"], "definition": "It's the generalised stacking-fault energy: the excess over the perfect crystal, for each unit of area, as the crystal above a plane slips on that below. Its highest value is the unstable fault energy, and isn't a dislocation's Peierls barrier. On the straight path the atoms and the cell relax only along the normal. No atom relaxes along the vector, and the plane keeps its smallest cell, so a lower route may exist. The strain lies along the normal, with the plane's lattice held. Every functional's energy is at r²SCAN's constant normal stress, and counts the work done against that, which is most of the strain's effect, so their agreement on it says little.", "method": "r²SCAN, with plane waves and PAW, in a leaning periodic cell of 10 atoms with no vacuum, and one slip plane in its 22 Å. The learned potential PET-MAD mapped 77 shifts, up to 0.6 Å to either side of the straight path, in the unstrained neutral crystal. It found no route over 4% lower, and r²SCAN's top fell by under 2% when it was shaken and freed sideways. The plane waves faded out smoothly about a cutoff of 570 eV, with Gaussian smearing of 0.2 eV, and energies are taken to zero width. It was relaxed on 17×17×2 (generalised) k-points, and its energy is on 32×32×4 (generalised). The DFT code's search for lower electronic states ran on each final structure, and included magnetic ones. PBEsol, RPBE and LDA repeated the highest points and the end as single points on r²SCAN's structures, at 330, 330 and 330 eV. The structures were scaled by 0.996 for PBEsol, 1.011 for RPBE and 0.991 for LDA, which brings the pure host to that functional's own volume. There is no spin–orbit coupling, and no vibration or temperature. Neighbours are listed out to 3.32 Å, or to 1.22 times the nearest one's distance if that is more.", "known_errors": "The energy of slip hasn't been checked against measurements. Cells half as long again moved six curves' tops by 0.3% on average. A search on a wider grid, with about four times the points, found no lower unbroken path for any of 20 curves drawn at random. The effect of strain or of carriers hasn't been checked against measurements.", "geometry_r2SCAN": {"vector_in_the_printed_cells_ang": [1.36, 0.785, 0.0], "its_length_ang": 1.57, "gap_between_the_atomic_planes_ang": 2.153}, "straight_path": {"highest_energy_mJ_per_m2": {"r2SCAN": 890, "PBEsol": 893, "RPBE": 801, "LDA": 913}, "agreement": "The methods agree on the sign. They span 112, or 13% of their mean size.", "its_share_of_the_vector": 0.56, "steepest_slope_r2SCAN_GPa": 16.15, "curve_r2SCAN": {"share_of_the_vector": [0.1, 0.2, 0.3, 0.4, 0.5, 0.56, 0.6, 0.7, 0.8, 0.9, 1.0], "energy_mJ_per_m2": [97.3, 323, 570, 764, 871, 890, 884, 807, 663, 509, 437], "restoring_stress_GPa": [11.38, 15.98, 14.55, 9.79, 3.82, 0.12, -2.29, -7.58, -10.43, -8.36, 0.0], "expansion_along_the_normal_ang": [0.0, 0.02, 0.03, 0.05, 0.05, 0.05, 0.05, 0.04, 0.01, 0.0, -0.01], "shortest_distance_across_the_plane_ang": ["Ir–Ir 2.63", "Ir–Ir 2.62", "Ir–Ir 2.62", "Ir–Ir 2.62", "Ir–Ir 2.62", "Ir–Ir 2.62", "Ir–Ir 2.62", "Ir–Ir 2.62", "Ir–Ir 2.63", "Ir–Ir 2.64", "Ir–Ir 2.67"]}, "at_the_highest_point_r2SCAN": {"on_the_coarser_mesh_mJ_per_m2": 913, "nearest_inequivalent_atoms": [{"element": "Ir", "height_ang": -5.41, "neighbours_ang": "6 Ir at 2.664, 6 Ir at 2.719", "bader_charge_e": 0.0}, {"element": "Ir", "height_ang": -3.26, "neighbours_ang": "3 Ir at 2.651, 3 Ir at 2.663, 6 Ir at 2.719", "bader_charge_e": 0.02}, {"element": "Ir", "height_ang": -1.12, "neighbours_ang": "2 Ir at 2.623, 3 Ir at 2.651, 6 Ir at 2.719, 1 Ir at 3.183", "bader_charge_e": -0.02}], "cell_ang": [[2.719, 0.0, 0.0], [1.359, 2.355, 0.0], [-0.598, 1.224, 21.586]], "atoms_ang": ["Ir 1.359 0.785 1.050", "Ir 2.719 1.570 3.204", "Ir 1.359 2.355 5.358", "Ir 1.359 0.785 7.510", "Ir 2.719 1.570 9.646", "Ir 2.121 2.794 11.888", "Ir 2.121 1.224 14.024", "Ir 0.761 2.009 16.176", "Ir 2.121 2.794 18.330", "Ir 2.121 1.224 20.484"]}}, "energy_at_the_straight_path's_end_mJ_per_m2": {"r2SCAN": 437, "PBEsol": 388, "RPBE": 352, "LDA": 401}, "perfect_crystal_r2SCAN": {"space_group": "Fm-3m (225)", "unstrained_cell_to_which_the_indices_refer": {"a_ang": 3.845, "b_ang": 3.845, "c_ang": 3.845, "alpha": 90.0, "beta": 90.0, "gamma": 90.0}, "bulk_modulus_at_fixed_shape_and_sites_GPa": 377, "stress_xx_yy_zz_GPa_tension_positive": [-6.6, -6.6, -25.6], "atoms": [{"element": "Ir", "neighbours_ang": "6 Ir at 2.665, 6 Ir at 2.719", "bader_charge_e": 0.0}]}, "run_times": ["r²SCAN relaxation of the perfect crystal, in the DFT code (1 atoms): 14 s on 8 vCPUs (AMD EPYC).", "a search of paths of slip on the learned potential PET-MAD (6 atoms): 20 s on 16 vCPUs (Intel Xeon).", "r²SCAN single points of the perfect crystal, in the DFT code (10 atoms): 249 s on 8 vCPUs (AMD EPYC).", "r²SCAN relaxations and single points along a slip, in the DFT code, 2 runs (10 atoms): 215 to 2,496 s each on 16 vCPUs (AMD EPYC).", "r²SCAN relaxations and single points along a slip, in the DFT code, in which at least one calculation stopped for want of memory (10 atoms): 332 s on 16 vCPUs (AMD EPYC).", "PBEsol search for the perfect crystal's volume, in the DFT code (1 atoms): 5 s on 8 vCPUs (AMD EPYC).", "PBEsol single points on r²SCAN's structures, in the DFT code (10 atoms): 143 s on 16 vCPUs (AMD EPYC).", "RPBE search for the perfect crystal's volume, in the DFT code (1 atoms): 4 s on 8 vCPUs (AMD EPYC).", "RPBE single points on r²SCAN's structures, in the DFT code (10 atoms): 141 s on 16 vCPUs (AMD EPYC).", "LDA search for the perfect crystal's volume, in the DFT code (1 atoms): 4 s on 8 vCPUs (AMD EPYC).", "LDA single points on r²SCAN's structures, in the DFT code (10 atoms): 88 s on 16 vCPUs (AMD EPYC)."]}